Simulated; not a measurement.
{"material": "Pnnm Pd₂B(110) on P-3m1 SrMg₂N₂(0001)", "family": "metals on semiconductors and insulators", "design": {"substrate": "SrMg2N2", "film": "Pd2B", "fit": 1}, "method": "One abrupt interface between two stoichiometric slabs in vacuum, at 0 K, with the film strained to the substrate. Indices are on the axes of each space group's standard setting. Each crystal was relaxed beforehand in r²SCAN+rVV10 in VASP. The learned potential PET-MAD ranked its faces and endings, and with D3 chose the arrangement, and but for magnetic metals and some other magnets set the film's thinning and inner displacements and each slab's far face, which DFT holds as they are. r²SCAN+rVV10 in our DFT code (PAW, 480 eV, dipole correction) relaxed up to 6 Å on each side of the interface, and the same atoms of each slab alone, for up to three pairs of endings. The values are those of the pair with the highest work of separation less the cost of its two cuts, which is the potential's less what the bare slabs gain in DFT. Band edges are those of the unstrained bulk crystals in HSE06, plus any spin–orbit shift from r²SCAN in VASP, lined up by the atoms' potentials in each slab's middle, and followed to the interface along any field there.", "check_against_measurements": {"summary": "The barriers were compared with published measurements on 249 pairs, whatever face was measured and with a pair's two barriers related by its measured gap, and were 0.45 eV off for electrons and 0.53 for holes (root mean square), with the largest misses on wide gaps. Their differences between two substrates under one metal beat predicting none, though for electrons only narrowly without the gaps of over 5 eV, but those between two metals on one substrate didn't: they were 0.44 eV off against 0.38, though 70% of those measured at 0.2 eV or more had the right sign. The works were compared with those of 62 pairs, mostly from liquid drops on ceramics or glass and then raised by 28% (the median by which the solid metals' calculated surface energies exceed their liquids' measured surface tensions), and were 0.76 J/m² too high on average, most of all on nitrides, SiC and diamond, and their differences were worse than predicting none (1.04 against 0.54 J/m²). The dipole is unchecked. Where two metals' barriers were calculated to differ by 0.65 eV or more, the measured difference was typically a third of that, so a ranking of metals is the calculation's, and may not hold in real contacts. The 25 electron barriers that were calculated at 0.6 eV or less, with 1.5 eV or more for holes, were 0.5 eV too low on average. About a fifth of the library was added after this comparison: most of its magnets, ordered alloys and semimetals, every crystal of over 24 atoms, and those with Pr, Nd or a noble gas. Eleven electron barriers with those metals, seven of them Cr's, were then 0.77 eV off, or 0.43 without Cr on BN, which was 2.2 eV too low. Three more were stopped unfinished.", "properties": {"electron barrier": {"bar": "missed, with an error in a change of substrate of 0.63 eV, against a bar of 0.40 and 1.31 for predicting no change", "least_change_taken_as_resolved": "0.65 eV"}, "hole barrier": {"bar": "missed, with an error in a change of substrate of 0.80 eV, against a bar of 0.40 and 1.71 for predicting no change", "least_change_taken_as_resolved": "0.8 eV"}}, "failed": {"a barrier's change between two metals on one substrate": "an error of 0.44 eV, against a bar of 0.40 and 0.38 for predicting no change", "work of separation": "an error in a change of 1.04 J/m², against a bar of 0.45 and 0.54 for predicting no change"}}, "known_limit": "Against measurements of liquid metals on crystals with a gap, this method's works of separation did worse than predicting no change. They are those of ideal, clean faces, and can be many times the measured ones, above all on diamond, SiC and nitrides.", "warnings": ["Nothing tests how far the two crystals would react in time, or whether this interface could be grown. Other faces, endings or oxygen contents can give very different values."], "substrate": {"formula": "SrMg2N2", "space_group": "P-3m1", "lattice_lengths_A": [3.603, 3.603, 6.334], "face": "(0001)", "cells_in_the_ending": 1, "outer_planes_before_relaxing": "Mg, N at 0.6 Å, Sr at 2.3 Å", "on_the_relaxed_bare_face": "each element's outermost atom lies at a depth of 0.0 Å for Mg, 0.6 Å for N and 2.3 Å for Sr", "hse06_gap_eV": 2.95, "r2scan_rvv10_gap_without_spin_orbit_coupling_eV": 2.42, "spin_orbit_coupling_included": true, "bare_ionisation_energy_eV": 3.94, "bare_electron_affinity_eV": 1.0}, "film": {"formula": "Pd2B", "space_group": "Pnnm", "lattice_lengths_A": [4.702, 5.133, 3.137], "face": "(110)", "cells_in_the_ending": 1, "outer_planes_before_relaxing": "Pd, Pd at 1.1 Å, B₂ at 1.4 Å, Pd at 1.7 Å", "on_the_relaxed_bare_face": "each element's outermost atom lies at a depth of 0.0 Å for Pd and 1.2 Å for B", "note": "The lattice lengths are the unstrained crystal's, and the bare levels the strained film's.", "bare_work_function_eV": 4.4}, "fit": "2 cells of Pd₂B(110) on 4 of SrMg₂N₂(0001), with [001] along [1-100], in 45.0 Å² and 108 atoms; the film is strained by +3.5% and −0.5% in the plane and −0.7% along its normal", "values": {"electron_barrier_eV": 2.21, "hole_barrier_eV": 0.73, "work_of_separation_J_per_m2": 1.72, "shortest_distance_across_A": 2.15, "interface_dipole_eV": 1.19}, "standard_errors": {}, "definitions": {"electron_barrier_eV": "The substrate's conduction edge less the Fermi level.", "hole_barrier_eV": "The Fermi level less the substrate's valence edge.", "work_of_separation_J_per_m2": "The energy to part the interface into two relaxed slabs, with the film still strained.", "shortest_distance_across_A": "The shortest distance between an atom of the substrate and one of the film.", "interface_dipole_eV": "How far joining raises the film's levels against the substrate's, from where a common vacuum level puts them."}, "search": ["the learned potential PET-MAD, with D3's dispersion, relaxed 32 placings, and has a work of separation of 1.98 J/m² for this one", "SrMg₂N₂ ends, before relaxing and in one cell of its face, in Mg, N at 0.6 Å, Sr at 2.3 Å", "Pd₂B ends, before relaxing and in one cell of its face, in Pd, Pd at 1.1 Å, B₂ at 1.4 Å, Pd at 1.7 Å"], "other_endings": [], "bonding": "shortest distance across 2.15 Å (Pd–N, the film's atom first); contacts within 1.17 times their covalent radii and 0.7 Å of both atoms' shortest: Pd–N 4.4 per nm² at 2.15–2.21 Å, Pd–Mg 15.6 per nm² at 2.53–3.15 Å", "structure": {"cell_A": [[0.0, 6.24, 0.0], [-7.205, 0.0, 0.0], [0.0, 0.0, 46.08]], "symbols": "Mg N Sr N Mg Mg N Sr N Mg Mg N Sr N Mg Mg N Sr N Mg Mg N Sr N Mg Mg N Sr N Mg Mg N Sr N Mg Mg N Sr N Mg Mg N Sr N Mg Mg N Sr N Mg Mg N Sr N Mg Mg N Sr N Mg Pd Pd B B Pd Pd Pd Pd B B Pd Pd Pd Pd B B Pd Pd Pd Pd B B Pd Pd Pd Pd B B Pd Pd Pd Pd B B Pd Pd Pd Pd B B Pd Pd Pd Pd B B Pd Pd", "substrate_atoms": 60, "positions_from_the_learned_potential_A": [[-1.8, 1.04, 7.13], [-3.6, 2.08, 7.72], [-3.59, 0.01, 9.49], [-1.8, 1.04, 11.28], [-3.6, 2.08, 11.83], [-1.8, 1.04, 13.48], [-3.6, 2.08, 14.04], [-3.6, -0.0, 15.82], [-1.8, 1.04, 17.6], [-3.6, 2.08, 18.16], [-1.78, 1.03, 19.82], [-3.6, 2.08, 20.35], [-3.57, 0.01, 22.1], [-1.88, 1.03, 23.75], [-3.54, 2.1, 24.57], [-3.6, 4.16, 7.13], [-5.4, 5.2, 7.72], [-5.39, 3.13, 9.49], [-3.6, 4.16, 11.28], [-5.4, 5.2, 11.83], [-3.6, 4.16, 13.48], [-5.4, 5.2, 14.04], [-5.4, 3.12, 15.82], [-3.6, 4.16, 17.6], [-5.4, 5.2, 18.16], [-3.62, 4.15, 19.83], [-5.41, 5.2, 20.37], [-5.43, 3.09, 22.24], [-3.52, 4.13, 23.72], [-5.07, 5.19, 24.52], [-5.4, 1.04, 7.13], [-0.0, 2.08, 7.72], [-7.2, 0.01, 9.49], [-5.4, 1.04, 11.28], [-0.0, 2.08, 11.83], [-5.4, 1.04, 13.48], [-0.0, 2.08, 14.04], [0.0, 0.0, 15.82], [-5.4, 1.04, 17.6], [-0.0, 2.08, 18.16], [-5.42, 1.04, 19.83], [-7.2, 2.09, 20.37], [-7.2, 6.23, 22.28], [-5.37, 1.01, 23.91], [-0.41, 2.13, 24.62], [-0.0, 4.16, 7.13], [-1.8, 5.2, 7.72], [-1.79, 3.13, 9.49], [-7.2, 4.16, 11.28], [-1.8, 5.2, 11.83], [-0.0, 4.16, 13.48], [-1.8, 5.2, 14.04], [-1.8, 3.12, 15.82], [-0.0, 4.16, 17.6], [-1.8, 5.2, 18.16], [-7.2, 4.17, 19.83], [-1.8, 5.2, 20.35], [-1.82, 3.15, 22.11], [-0.03, 4.16, 24.0], [-1.89, 5.26, 24.66], [-3.23, 1.06, 38.95], [-5.6, 2.62, 37.91], [-7.01, 1.06, 37.73], [-3.39, 2.62, 37.66], [-1.17, 2.62, 37.47], [-3.62, 1.06, 36.25], [-6.49, 1.07, 35.62], [-1.69, 2.62, 34.56], [-3.1, 1.06, 34.23], [-6.71, 2.63, 34.24], [-4.52, 2.62, 33.95], [-6.94, 1.08, 32.86], [-2.57, 1.06, 32.19], [-5.01, 2.63, 31.11], [-6.42, 1.07, 30.82], [-2.82, 2.62, 30.82], [-0.62, 2.63, 30.5], [-3.04, 1.05, 29.45], [-5.97, 1.06, 28.76], [-1.15, 2.54, 27.63], [-2.6, 1.07, 27.31], [-6.15, 2.62, 27.37], [-3.9, 2.69, 27.26], [-5.78, 1.09, 26.03], [-3.23, 4.18, 38.95], [-5.6, 5.74, 37.91], [-7.01, 4.18, 37.73], [-3.39, 5.74, 37.66], [-1.17, 5.74, 37.47], [-3.62, 4.18, 36.25], [-6.49, 4.19, 35.62], [-1.69, 5.74, 34.56], [-3.1, 4.18, 34.23], [-6.71, 5.75, 34.24], [-4.52, 5.74, 33.95], [-6.94, 4.2, 32.86], [-2.57, 4.18, 32.19], [-5.01, 5.75, 31.12], [-6.42, 4.19, 30.81], [-2.82, 5.75, 30.83], [-0.62, 5.74, 30.5], [-3.01, 4.19, 29.47], [-5.91, 4.2, 28.75], [-1.15, 5.82, 27.62], [-2.41, 4.18, 27.38], [-6.12, 5.76, 27.35], [-3.87, 5.67, 27.17], [-6.71, 4.19, 26.13]], "relaxed_positions_A": [[-1.8, 1.04, 7.13], [-3.6, 2.08, 7.72], [-3.59, 0.01, 9.49], [-1.8, 1.04, 11.28], [-3.6, 2.08, 11.83], [-1.8, 1.04, 13.48], [-3.6, 2.08, 14.04], [-3.6, 0.0, 15.82], [-1.8, 1.04, 17.6], [-3.6, 2.08, 18.16], [-1.79, 1.04, 19.82], [-3.61, 2.08, 20.37], [-3.58, 0.01, 22.11], [-1.88, 1.03, 23.77], [-3.53, 2.12, 24.58], [-3.6, 4.16, 7.13], [-5.4, 5.2, 7.72], [-5.39, 3.13, 9.49], [-3.6, 4.16, 11.28], [-5.4, 5.2, 11.83], [-3.6, 4.16, 13.48], [-5.4, 5.2, 14.04], [-5.4, 3.12, 15.82], [-3.6, 4.16, 17.6], [-5.4, 5.2, 18.16], [-3.62, 4.16, 19.82], [-5.41, 5.2, 20.38], [-5.42, 3.09, 22.19], [-3.53, 4.15, 23.77], [-5.15, 5.17, 24.5], [-5.4, 1.04, 7.13], [-0.0, 2.08, 7.72], [-7.2, 0.01, 9.49], [-5.4, 1.04, 11.28], [0.0, 2.08, 11.83], [-5.4, 1.04, 13.48], [0.0, 2.08, 14.04], [0.0, 0.0, 15.82], [-5.4, 1.04, 17.6], [0.0, 2.08, 18.16], [-5.42, 1.04, 19.82], [-7.2, 2.08, 20.38], [-7.22, 6.22, 22.22], [-5.41, 1.03, 23.93], [-0.33, 2.1, 24.54], [-0.0, 4.16, 7.13], [-1.8, 5.2, 7.72], [-1.79, 3.13, 9.49], [-7.2, 4.16, 11.28], [-1.8, 5.2, 11.83], [0.0, 4.16, 13.48], [-1.8, 5.2, 14.04], [-1.8, 3.12, 15.82], [0.0, 4.16, 17.6], [-1.8, 5.2, 18.16], [-7.2, 4.17, 19.82], [-1.8, 5.2, 20.37], [-1.84, 3.14, 22.11], [-0.0, 4.17, 23.98], [-1.89, 5.27, 24.64], [-3.09, 1.06, 38.98], [-5.46, 2.62, 37.94], [-6.87, 1.06, 37.77], [-3.25, 2.62, 37.7], [-1.03, 2.62, 37.5], [-3.48, 1.06, 36.28], [-6.36, 1.07, 35.66], [-1.55, 2.63, 34.6], [-2.97, 1.06, 34.26], [-6.57, 2.64, 34.28], [-4.38, 2.62, 33.98], [-6.8, 1.08, 32.9], [-2.43, 1.06, 32.22], [-4.92, 2.63, 31.11], [-6.34, 1.07, 30.86], [-2.74, 2.63, 30.87], [-0.56, 2.63, 30.56], [-3.01, 1.06, 29.5], [-6.05, 1.06, 28.77], [-1.2, 2.55, 27.69], [-2.62, 1.07, 27.39], [-6.2, 2.63, 27.4], [-3.95, 2.68, 27.34], [-5.78, 1.08, 26.05], [-3.09, 4.18, 38.98], [-5.46, 5.74, 37.94], [-6.87, 4.18, 37.77], [-3.25, 5.74, 37.7], [-1.03, 5.74, 37.5], [-3.48, 4.18, 36.28], [-6.36, 4.19, 35.66], [-1.55, 5.75, 34.6], [-2.97, 4.18, 34.26], [-6.57, 5.76, 34.28], [-4.38, 5.74, 33.98], [-6.8, 4.2, 32.9], [-2.43, 4.18, 32.22], [-4.92, 5.75, 31.12], [-6.34, 4.19, 30.85], [-2.74, 5.75, 30.88], [-0.56, 5.75, 30.57], [-2.96, 4.19, 29.51], [-5.96, 4.2, 28.77], [-1.19, 5.82, 27.66], [-2.46, 4.18, 27.43], [-6.17, 5.75, 27.37], [-3.93, 5.68, 27.27], [-6.79, 4.17, 26.15]], "largest_force_eV_per_A": 0.055}, "run_times": ["structure search with the learned potential PET-MAD and D3 (108 atoms): 243 s on 16 vCPUs (AMD EPYC).", "r²SCAN+rVV10 potentials and edges of a bulk crystal in our DFT code (5 atoms): 6 s on 16 vCPUs (AMD EPYC).", "HSE06 band edges of a bulk crystal in our DFT code (5 atoms): 9 s on 16 vCPUs (Intel Xeon).", "r²SCAN+rVV10 relaxation of a slab in our DFT code, 3 runs (48 to 108 atoms): 43 to 377 s each on 16 vCPUs (AMD EPYC, Intel Xeon).", "r²SCAN+rVV10 single point of a slab in our DFT code, 3 runs (48 to 108 atoms): 39 to 552 s each on 16 vCPUs (AMD EPYC, Intel Xeon)."]}